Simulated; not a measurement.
{"formula": "Ag6TeO6", "space_group": "R-3", "property": "elastic stiffness", "method": {"name": "r²SCAN, from the stresses under strains of about 1% with the atoms relaxed, at 0 K", "program": "dft", "known_error": "In our tests of r²SCAN on semiconductors and insulators without moments, the bulk modulus was typically 6% from the measured one (167 crystals), and the shear modulus 4%, mostly too high (57)."}, "notes": ["The constants are the independent ones, in Voigt's notation, with x along a and y in the plane of a and b.", "The first three moduli are a polycrystal's, as Hill's means of Reuss's and Voigt's bounds, and they give the sound speeds and the Debye temperature. The hydrostatic bulk modulus is a single crystal's, in the limit of zero pressure. The minimum conductivity is Cahill's estimate of what vibrations alone would carry in the same solid fully disordered, at high temperature, and isn't the crystal's.", "An elastically stable crystal can still have unstable vibrations.", "The values leave out spin–orbit coupling.", "The remaining notes are on the crystal's structure and ground state.", "r²SCAN puts Cu's and Ag's filled d levels too high, so such a compound's gap is typically 0.8 to 1.5 eV too narrow, and can close."], "caution": "Some of these results are doubtful; see the notes after them.", "values": {"bulk_modulus_GPa": 69.3, "shear_modulus_GPa": 16.3, "young_modulus_GPa": 45.3, "poisson_ratio": 0.39, "elastically_stable": true, "elastic_constants_GPa": {"C11": 106, "C12": 53.0, "C13": 63.9, "C33": 68.0, "C44": 24.0, "C14": 17.2, "C15": 1.3}, "density_g_per_cm3": 7.78, "hydrostatic_bulk_modulus_GPa": 67.1, "bulk_modulus_bounds_GPa": [67.1, 71.4], "shear_modulus_bounds_GPa": [11.0, 21.6], "universal_anisotropy_index": 4.9, "bulk_over_shear_modulus": 4.25, "young_moduli_along_x_y_z_GPa": [33.1, 33.1, 16.8], "linear_compressibilities_along_x_y_z_per_TPa": [1.53, 1.53, 11.8], "longitudinal_sound_speed_km_per_s": 3.42, "transverse_sound_speed_km_per_s": 1.45, "mean_sound_speed_km_per_s": 1.64, "debye_temperature_K": 201, "minimum_lattice_thermal_conductivity_W_per_m_K": 0.6}, "structure": {"cell": {"a": 10.262, "c": 6.113}, "sites": [["Ag", "18f", 0.0878, 0.277, 0.6272], ["Te", "3a", 0, 0, 0], ["O", "18f", 0.0869, 0.1768, 0.1897]], "relaxed_in": "r²SCAN", "starting_structure": "a guess, made by putting other elements into another crystal's structure, and relaxing or resizing it with learned potentials"}, "ground_state": {"method": "r²SCAN", "program": "dft", "energy_above_hull_meV_per_atom": 0, "magnetic_order": "none"}, "notes_on_the_results": {"notes": ["The crystal is so anisotropic that its polycrystal's shear modulus, and what follows from that, is only a rough guide.", "The remaining notes are on the crystal's structure and ground state.", "The crystal's relaxation moved far from the starting structure."]}, "run_times": {"this_property": ["r²SCAN relaxation in a fixed cell for the elastic constants, 4 runs (13 atoms, 11×11×11 k-mesh, 5 steps): 4.9 to 5.1 min each on 16 vCPUs (AMD EPYC), summing to 20 min."]}}